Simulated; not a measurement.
{"reaction": "MoOF4 + Si(OCH3)(OSiH3)3 → MoO(CH3O)F3 + SiF(OSiH3)3", "site": "Si(OCH3)(OSiH3)3 stands for a methoxy group. The surface is silica.", "what": "Exchange. It breaks Mo–F and Si–O, and makes Mo–O and Si–F.", "about": "In area-selective deposition, unwanted growth often starts at a few sites or flaws of the surface that should stay bare. This is one first reaction at such a site, of a precursor, a fragment of one, an inhibitor, a co-reactant or a by-product. The second reactant is a small molecule that stands for one site of a surface, and its other groups only cap the bonds that would go on into the solid. It's free in the gas, so it lacks the solid's stiffness, crowding and neighbouring sites, and a cap that bends round and binds can set a value or a trend. Each molecule is taken as a monomer, though some dimerise, as many of Al's do. The entropies and rates are those of two free molecules, so they don't give a chance of sticking to a surface. The reaction was listed by rule, so the same pair may react faster in another way, and its molecules may never have been made. A complex may be held by a cap, and needn't be the lowest. Formulas show which atoms were joined at the start, and no multiple bonds.", "method": {"program": "PySCF 2.15.1, in Gaussian basis sets with density fitting. Elements beyond Kr have scalar-relativistic core potentials, and lighter ones no relativity.", "search": "The learned potential OrbMol-v2 searched each molecule's shapes, conformers and spins. It sought the path from random guesses with the bonds half made, and by drawing the free molecules together, and followed each saddle down on both sides. Isomers of one complex are taken to interconvert freely.", "structures": "The lowest few forms of each molecule and the lowest path's saddles were relaxed in ωB97X-D3(BJ), in def2-TZVP with def2-SVP on C and H. So were that path's intermediates, and the reactants' complex and the deepest one where the potential binds them by over 34 kJ/mol, in one whole spin. That functional also gave the harmonic vibrations (by finite differences), the dipoles, the Mayer bond orders and the Hirshfeld charges, whose free atoms are spherical, spin-restricted Hartree–Fock ones.", "energies": "Single points on those structures in def2-TZVPD, with no counterpoise correction. ωB97M-V is the main method, and each molecule has the spin that is lowest in it. Open shells are unrestricted, and so is a singlet saddle, pair's complex or molecule with a partly filled d shell, where ωB97X-D3(BJ) finds that lower. Those states were tested for stability only in that functional, from which the others start. The d⁰ molecules of Cr, Ru and Os were tested too, unless a doubt says otherwise, but are taken as open shells only where all four functionals prefer that by 8 kJ/mol or more, since exact exchange favours it. Other singlet molecules are restricted and untested. r²SCAN has no exact exchange, and usually puts barriers too low. Spin–orbit coupling is left out, but for the levels of free O, OH and halogen atoms, which are from separate first-order PBE0 runs in our DFT code.", "CCSD(T)": "On restricted Hartree–Fock orbitals with a frozen core, in def2-TZVPP, plus MP2's change on going to def2-QZVPP. It isn't extrapolated to a complete basis. Transition metals' outer s and p shells, and the d shells of Ga to Br and In to I, are correlated in these valence bases with no counterpoise correction, which overbinds their saddles and complexes (by up to 26 kJ/mol, or 39%, in a few tests in MP2).", "thermal_terms": "Ideal gases at 1 bar, of rigid rotors with unscaled harmonic vibrations, each in one conformer. The entropy of modes under about 100 cm⁻¹ is damped by Grimme's formula. All the methods share these terms.", "rates": "Transition-state theory from the free reactants over each saddle, with Eckart's tunnelling. That is in series with their meeting, as hard spheres 5 Å across, and with the products' parting, by detailed balance with such a meeting (or for a single product, with its falling apart at kT/h). They're forward rates, in the limit of high pressure, with any complex in a steady state. An error of 10 kJ/mol changes one eightfold at 300 °C. The shared entropies' error can be tenfold too, and isn't in the spread."}, "known_errors": ["Against measurements on small molecules, ωB97M-V missed three of our five marks. Its reaction enthalpies are off by 7 kJ/mol on average (8%) in 27 cases with no transition metal, which passed, and by 20 (24%) in 14 with one, which missed. Its 16 rates of abstraction are off threefold on average, which passed. Its 12 other rates are off twentyfold, and their changes between like cases by 106%, which missed. The worst are its only two of transition metals: Ti(NMe2)4 with NH3 is ten million times too slow, for no known reason, and Fe(CO)4 with H2, which changes spin, 20,000 times too fast. Its 20 activation energies are off by 7 kJ/mol (42%), which missed. In that order CCSD(T), which lacks that Ti case, is off by 6%, 16%, elevenfold, eightfold and 21%. Four more cases have no calculated rate. Nearly all the rates are of silanes and germanes, and none is of Mo, W, Ru, Rh or Ir, nor of an exchange between centres, a silylation, an addition to an oxo or a transfer of O.", "In 47 random cases with a rate, most of them small, a separate search from other random starts gave one over ten times higher in 1 (2%), by 300,000 times, and over ten times lower in 2.", "DFT refines only the potential's lowest saddle for a stage, unless that fails. ", "No site's model was checked against a measurement on a surface. So a small difference between two sites may be chance."], "molecules": {"MoOF4": {"spin": "singlet", "reacting_bonds": ["Mo–F 1.84 Å, order 0.90"], "charges_e": ["Mo +1.13"], "dipole_D": 0.24, "symmetry_number": 4}, "Si(OCH3)(OSiH3)3": {"spin": "singlet", "reacting_bonds": ["Si–O 1.62 Å, order 1.24"], "charges_e": ["Si +0.60"], "dipole_D": 1.13, "symmetry_number": 1}, "MoO(CH3O)F3": {"spin": "singlet", "reacting_bonds": ["Mo–O 1.83 Å, order 1.08"], "charges_e": ["Mo +1.07"], "dipole_D": 3.78, "symmetry_number": 1}, "SiF(OSiH3)3": {"spin": "singlet", "reacting_bonds": ["Si–F 1.58 Å, order 1.22"], "charges_e": ["Si +0.63"], "dipole_D": 2.32, "symmetry_number": 3}}, "reaction_enthalpy_at_298_K_kJ_mol": {"ωB97M-V": -37.6, "PW6B95-D3(BJ)": -46.9, "PBE0-D3(BJ)": -43.6, "r²SCAN-D4": -42.2, "CCSD(T)": -47.3, "range": "9.7 kJ/mol, 22% of their mean size", "signs": "agree"}, "of_which_zero_point_kJ_mol": 0.2, "reaction_entropy_at_298_K_J_mol_K": 0.0, "ωB97M-V_reaction_free_energy_at_1_bar_kJ_mol": {"100 °C": -37.8, "200 °C": -38.1, "300 °C": -38.5, "400 °C": -38.9}, "paths": [{"whole_spin": "singlet", "tries": 224, "path": "The lowest found. A lower one may exist.", "stages": [{"saddle_between": "the reactants' complex and the products' complex, by descents in DFT", "imaginary_mode_cm-1": "70i", "enthalpy_over_the_free_reactants_at_298_K_kJ_mol": {"ωB97M-V": -5.4, "PW6B95-D3(BJ)": -10.2, "PBE0-D3(BJ)": 3.0, "r²SCAN-D4": -3.2, "range": "13.2 kJ/mol, of values near zero", "signs": "differ"}, "of_which_zero_point_kJ_mol": 7.3, "entropy_at_298_K_J_mol_K": -230.6, "parting": ["Mo–F 2.14 Å, order 0.29", "Si–O 1.87 Å, order 0.58"], "forming": ["Mo–O 2.00 Å, order 0.58", "Si–F 1.82 Å, order 0.58"], "charge_on_the_first_reactants_atoms_e": 0.03, "structure_Å": "Mo 0.00 0.00 0.00; F -1.53 -1.02 -0.21; F 1.75 0.47 0.33; F 0.90 -1.95 -0.01; F -0.31 0.00 1.80; O -0.57 1.44 -0.54; C 0.23 -0.02 -3.08; H -0.38 0.86 -2.88; H -0.32 -0.76 -3.68; H 1.16 0.25 -3.59; O 0.57 -0.63 -1.81; Si 1.23 -2.38 -1.74; O 1.91 -2.10 -3.22; Si 3.15 -2.90 -3.94; H 4.44 -2.59 -3.28; H 3.20 -2.41 -5.34; H 2.92 -4.37 -3.95; O 2.47 -3.30 -1.17; Si 2.83 -4.09 0.23; H 3.32 -3.14 1.26; H 1.63 -4.81 0.74; H 3.89 -5.08 -0.09; O -0.13 -3.22 -1.99; Si -1.28 -4.10 -1.22; H -1.10 -5.53 -1.59; H -2.61 -3.64 -1.68; H -1.17 -3.95 0.25"}], "lowest_complexes_found": [{"what": "the reactants' complex", "enthalpy_over_the_free_reactants_at_298_K_kJ_mol": {"ωB97M-V": -79.2, "PW6B95-D3(BJ)": -78.9, "PBE0-D3(BJ)": -68.8, "r²SCAN-D4": -74.2, "range": "10.4 kJ/mol, 14% of their mean size", "signs": "agree"}, "entropy_at_298_K_J_mol_K": -202.2, "parting": ["Mo–F 1.86 Å, order 0.86", "Si–O 1.67 Å, order 0.95"], "forming": ["Mo–O 2.39 Å, order 0.22", "Si–F 3.00 Å, order 0.00"], "charge_on_the_first_reactants_atoms_e": -0.04}]}], "rates": {"°C": [100, 200, 300, 400], "log10_rate_constant_cm3_per_molecule_and_s": {"ωB97M-V": [-17.6, -17.5, -17.4, -17.2], "PW6B95-D3(BJ)": [-17.0, -17.0, -16.9, -16.9], "PBE0-D3(BJ)": [-18.8, -18.4, -18.1, -17.9], "r²SCAN-D4": [-17.9, -17.8, -17.6, -17.4], "range": [1.8, 1.4, 1.2, 1.0]}, "ωB97M-V_log10_chance_per_collision": [-8.0, -7.9, -7.8, -7.7], "ωB97M-V_limited_at_300_°C_by": "a saddle", "ωB97M-V_tunnelling_factor_at_the_highest_saddle": [1.0, 1.0, 1.0, 1.0]}, "doubts": ["Some of these results are doubtful; see the notes after them."], "notes_on_the_results": {"doubts": ["Its highest saddle lies below the free reactants in electronic energy, where transition-state theory overstates the rate. No barrier was sought on the way into the complex before it."]}, "run_times": ["search over shapes, conformers and spins, with the learned potential OrbMol-v2, 4 runs (6 to 21 atoms): 22 to 102 s each on 4 vCPUs (AMD EPYC, Intel Xeon).", "ωB97X-D3(BJ) relaxations and vibrations, and single points in four functionals, in PySCF, 2 runs (6 to 10 atoms): 175 to 528 s each on 8 vCPUs (AMD EPYC).", "ωB97X-D3(BJ) relaxations and vibrations, and single points in four functionals, in PySCF, 2 runs (17 to 21 atoms): 857 to 1,387 s each on 16 vCPUs (AMD EPYC).", "search for a reaction's path, with the learned potential OrbMol-v2, 2 runs (27 atoms): 1,660 to 2,879 s each on 16 vCPUs (AMD EPYC).", "ωB97X-D3(BJ) saddle search and vibrations, and single points in four functionals, in PySCF (27 atoms): 9,616 s on 32 vCPUs (AMD EPYC).", "ωB97X-D3(BJ) relaxation of a complex, its vibrations, and single points in four functionals, in PySCF (27 atoms): 6,690 s on 32 vCPUs (AMD EPYC).", "CCSD(T) in a triple-zeta basis, and MP2 in that and a quadruple-zeta one, in PySCF (6 atoms): 485 s on 8 vCPUs (AMD EPYC).", "CCSD(T) in a triple-zeta basis, and MP2 in that and a quadruple-zeta one, in PySCF, 2 runs (17 to 21 atoms): 2,596 to 4,379 s each on 32 vCPUs (AMD EPYC).", "CCSD(T) in a triple-zeta basis, and MP2 in that and a quadruple-zeta one, in PySCF (10 atoms): 1,508 s on 16 vCPUs (AMD EPYC)."]}